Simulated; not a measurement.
{"formula": "Sr2MgIn", "space_group": "Cmcm", "property": "magnetic ground state among collinear orders", "method": {"name": "r²SCAN", "program": "dft", "known_error": "On metals with no moment on V to Ni or in an f shell in our tests, it told rightly whether a magnet has a net moment or is an antiferromagnet in 4 of 7, gave moments to 7 of 18 that have no magnetic order, and made weak magnets' moments several times too large. Its competing phases and elements may have used any of our builds. Put on one zero, their energies agreed within 0.13 meV per atom in nine of ten, but about one magnetic run in fifty ended in another state."}, "notes": ["The moments are spins alone, and a site's is that within a sphere whose radius is about 0.4 of its atom's shortest bond.", "The polarisation is averaged over about 0.1 eV."], "caution": "Some of these results are doubtful; see the notes after them.", "structure": {"cell": {"a": 10.342, "b": 8.603, "c": 6.258}, "sites": [["Sr", "8g", 0.1788, 0.3553, 0.25], ["Mg", "4a", 0, 0, 0], ["In", "4c", 0, 0.7066, 0.25]], "relaxed_in": "r²SCAN", "starting_structure": "a guess, made by putting other elements into another crystal's structure, and relaxing or resizing it with learned potentials"}, "values": {"magnetic_order": "ferromagnetic", "kind_of_order_is_decided_in_this_method": false, "net_moment_μB_per_formula_unit": 0.57, "magnetisation_T": 0.048, "site_moments_μB": {"Sr": 0.07}, "spin_polarisation_at_fermi_level_percent": 26, "list_of_orders": [{"order": "parallel spins", "energy_meV_per_magnetic_atom": 0}, {"order": "no moments", "energy_meV_per_magnetic_atom": 6.4}]}, "ground_state": {"method": "r²SCAN", "program": "dft", "energy_above_hull_meV_per_atom": 0}, "notes_on_the_results": {"notes": ["A rougher run with slight opposed spins ended close enough in energy to parallel spins that those may not be the lowest, so the kind of order isn't decided.", "By their coarse meshes of k-points, the list's energies can be several meV off.", "Learned potentials relaxed some other structures of this formula and put them higher, and DFT didn't calculate them, so one may still be lower.", "DFT often gives a metal weak moments that the real one lacks, so this one's may not be real.", "This is the lowest state found from seven collinear starts. The list's distances and energies, per Sr, are from rougher runs with fewer k-points, on the structure relaxed from parallel spins. With the two compared states relaxed and with the full k-points, the best other state lies 9.8 meV per Sr higher. Most of the moment lies outside the spheres of the atoms that count as magnetic, so these energies aren't couplings between those atoms' spins. One rougher run, whose opposed spins are slight within the atomic spheres, ended 4.2 meV per Sr above parallel spins, and isn't counted among the other states. So parallel spins may lead by less or not at all."]}}